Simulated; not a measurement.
{"series": "Vacancies, alone or with a guest, diffusing along the coincidence interface of Al3Sc(111) with Ti(0001)", "what_changes": "the moving element", "about": "These values are gathered from the members' own records, and the series may have further members that aren't given here. A pair of members is compared in the methods that have both. The methods disagree on it if two put it in opposite orders, each by more than any stated margin, and it's otherwise too close to tell if one is within that margin. Signs are counted likewise. A percentage is null where the mean size is within the margin. Agreement between methods doesn't show that they're right.", "quantities": [{"quantity": "migration barrier in the easiest direction, in eV", "methods_and_checks": ["r²SCAN forms and saddles in the DFT code, from a learned potential's search, with the other methods as single points on those structures, scaled to their own lattices. They're at 0 K, with one defect in a small periodic cell. Each migration barrier counts from the lowest state in its own cell, so an interface that binds the mover can have a higher one than the crystal and still carry more. A migration barrier leaves out the cost of forming the defect. Antisites weren't sought beside a guest, while one of the host's own defects stands for any small group that was found with that atom less or more. Guests weren't tried inside the liner or cap. This sort missed its lab check, of activation energies along wires' interfaces. Differences between liners or caps were off by 0.39 eV, or 128% of their measured size. Real liners and caps are often amorphous, and ours are crystals."], "members": [{"member": "the Al vacancy", "r²SCAN": 1.14, "PBEsol": 1.07, "RPBE": 0.98}, {"member": "S in place of Al, with one Al vacancy", "r²SCAN": 1.5, "PBEsol": 1.33, "RPBE": 1.27}, {"member": "Cl in place of Al, with one Al vacancy", "r²SCAN": 1.38, "PBEsol": 1.28, "RPBE": 1.17}, {"member": "the Sc vacancy", "r²SCAN": 2.35, "PBEsol": 2.21, "RPBE": 2.08}], "agreement": {"margin": 0.05, "all methods": {"on_each_member's_sign": {"agree": 4, "disagree": 0}, "on_each_pair's_order": {"agree": 5, "disagree": 0, "too_close_to_tell": 1}}, "PBEsol against r²SCAN": {"on_each_member's_sign": {"agree": 4, "disagree": 0}, "on_each_pair's_order": {"agree": 5, "disagree": 0, "too_close_to_tell": 1}, "mean_difference": -0.12, "mean_absolute_difference_as_percent_of_the_mean_size": 7.5, "mean_absolute_difference_in_changes_between_members_as_percent_of_their_mean_size": 9.1}, "RPBE against r²SCAN": {"on_each_member's_sign": {"agree": 4, "disagree": 0}, "on_each_pair's_order": {"agree": 6, "disagree": 0}, "mean_difference": -0.217, "mean_absolute_difference_as_percent_of_the_mean_size": 13.7, "mean_absolute_difference_in_changes_between_members_as_percent_of_their_mean_size": 9.3}}}, {"quantity": "segregation energy of the lowest state, in eV (negative where it's bound)", "methods_and_checks": ["r²SCAN forms and saddles in the DFT code, from a learned potential's search, with the other methods as single points on those structures, scaled to their own lattices. They're at 0 K, with one defect in a small periodic cell. Each migration barrier counts from the lowest state in its own cell, so an interface that binds the mover can have a higher one than the crystal and still carry more. A migration barrier leaves out the cost of forming the defect. Antisites weren't sought beside a guest, while one of the host's own defects stands for any small group that was found with that atom less or more. Guests weren't tried inside the liner or cap. This sort missed its lab check, of activation energies along wires' interfaces. Differences between liners or caps were off by 0.39 eV, or 128% of their measured size. Real liners and caps are often amorphous, and ours are crystals. "], "members": [{"member": "the Al vacancy", "r²SCAN": 0.27, "PBEsol": 0.28, "RPBE": 0.28}, {"member": "S in place of Al, with one Al vacancy", "r²SCAN": -0.95, "PBEsol": -0.84, "RPBE": -0.75}, {"member": "Cl in place of Al, with one Al vacancy", "r²SCAN": -0.44, "PBEsol": -0.39, "RPBE": -0.18}, {"member": "the Sc vacancy", "r²SCAN": -0.04, "PBEsol": -0.03, "RPBE": 0.02}], "agreement": {"margin": 0.05, "all methods": {"on_each_member's_sign": {"agree": 3, "disagree": 0, "too_close_to_tell": 1}, "on_each_pair's_order": {"agree": 6, "disagree": 0}}, "PBEsol against r²SCAN": {"on_each_member's_sign": {"agree": 3, "disagree": 0, "too_close_to_tell": 1}, "on_each_pair's_order": {"agree": 6, "disagree": 0}, "mean_difference": 0.045, "mean_absolute_difference_as_percent_of_the_mean_size": 10.6, "mean_absolute_difference_in_changes_between_members_as_percent_of_their_mean_size": 8.4}, "RPBE against r²SCAN": {"on_each_member's_sign": {"agree": 3, "disagree": 0, "too_close_to_tell": 1}, "on_each_pair's_order": {"agree": 6, "disagree": 0}, "mean_difference": 0.133, "mean_absolute_difference_as_percent_of_the_mean_size": 31.2, "mean_absolute_difference_in_changes_between_members_as_percent_of_their_mean_size": 21.9}}}, {"quantity": "migration barrier in the easiest direction less the perfect crystal's, in eV", "methods_and_checks": ["r²SCAN forms and saddles in the DFT code, from a learned potential's search, with the other methods as single points on those structures, scaled to their own lattices. They're at 0 K, with one defect in a small periodic cell. Each migration barrier counts from the lowest state in its own cell, so an interface that binds the mover can have a higher one than the crystal and still carry more. A migration barrier leaves out the cost of forming the defect. Antisites weren't sought beside a guest, while one of the host's own defects stands for any small group that was found with that atom less or more. Guests weren't tried inside the liner or cap. This sort missed its lab check, of activation energies along wires' interfaces. Differences between liners or caps were off by 0.39 eV, or 128% of their measured size. Real liners and caps are often amorphous, and ours are crystals."], "members": [{"member": "the Al vacancy", "r²SCAN": 0.08, "PBEsol": 0.08, "RPBE": 0.08}, {"member": "S in place of Al, with one Al vacancy", "r²SCAN": 0.09, "PBEsol": -0.02, "RPBE": 0.04}, {"member": "Cl in place of Al, with one Al vacancy", "r²SCAN": -0.21, "PBEsol": -0.23, "RPBE": -0.25}, {"member": "the Sc vacancy", "r²SCAN": -1.53, "PBEsol": -1.31, "RPBE": -1.16}], "agreement": {"margin": 0.05, "all methods": {"on_each_member's_sign": {"agree": 3, "disagree": 0, "too_close_to_tell": 1}, "on_each_pair's_order": {"agree": 5, "disagree": 0, "too_close_to_tell": 1}}, "PBEsol against r²SCAN": {"on_each_member's_sign": {"agree": 3, "disagree": 0, "too_close_to_tell": 1}, "on_each_pair's_order": {"agree": 5, "disagree": 0, "too_close_to_tell": 1}, "mean_difference": 0.0225, "mean_absolute_difference_as_percent_of_the_mean_size": 18.3, "mean_absolute_difference_in_changes_between_members_as_percent_of_their_mean_size": 19.6}, "RPBE against r²SCAN": {"on_each_member's_sign": {"agree": 3, "disagree": 0, "too_close_to_tell": 1}, "on_each_pair's_order": {"agree": 5, "disagree": 0, "too_close_to_tell": 1}, "mean_difference": 0.07, "mean_absolute_difference_as_percent_of_the_mean_size": 24.1, "mean_absolute_difference_in_changes_between_members_as_percent_of_their_mean_size": 25.2}}}, {"quantity": "activation energy of that mover's dilute flux in the easiest direction less the perfect crystal's, in eV (with the segregation energy counted)", "methods_and_checks": ["r²SCAN forms and saddles in the DFT code, from a learned potential's search, with the other methods as single points on those structures, scaled to their own lattices. They're at 0 K, with one defect in a small periodic cell. Each migration barrier counts from the lowest state in its own cell, so an interface that binds the mover can have a higher one than the crystal and still carry more. A migration barrier leaves out the cost of forming the defect. Antisites weren't sought beside a guest, while one of the host's own defects stands for any small group that was found with that atom less or more. Guests weren't tried inside the liner or cap. This sort missed its lab check, of activation energies along wires' interfaces. Differences between liners or caps were off by 0.39 eV, or 128% of their measured size. Real liners and caps are often amorphous, and ours are crystals. "], "members": [{"member": "the Al vacancy", "r²SCAN": 0.35, "PBEsol": 0.35, "RPBE": 0.35}, {"member": "S in place of Al, with one Al vacancy", "r²SCAN": -0.86, "PBEsol": -0.86, "RPBE": -0.71}, {"member": "Cl in place of Al, with one Al vacancy", "r²SCAN": -0.65, "PBEsol": -0.62, "RPBE": -0.43}, {"member": "the Sc vacancy", "r²SCAN": -1.56, "PBEsol": -1.34, "RPBE": -1.14}], "agreement": {"margin": 0.05, "all methods": {"on_each_member's_sign": {"agree": 4, "disagree": 0}, "on_each_pair's_order": {"agree": 6, "disagree": 0}}, "PBEsol against r²SCAN": {"on_each_member's_sign": {"agree": 4, "disagree": 0}, "on_each_pair's_order": {"agree": 6, "disagree": 0}, "mean_difference": 0.0625, "mean_absolute_difference_as_percent_of_the_mean_size": 7.3, "mean_absolute_difference_in_changes_between_members_as_percent_of_their_mean_size": 11.6}, "RPBE against r²SCAN": {"on_each_member's_sign": {"agree": 4, "disagree": 0}, "on_each_pair's_order": {"agree": 6, "disagree": 0}, "mean_difference": 0.198, "mean_absolute_difference_as_percent_of_the_mean_size": 23.1, "mean_absolute_difference_in_changes_between_members_as_percent_of_their_mean_size": 22.4}}}]}